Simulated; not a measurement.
{"material": "Cmcm Hf₃AlN(001) on P4/nmm CaHI(001)", "family": "metals on semiconductors and insulators", "design": {"substrate": "CaHI", "film": "Hf3AlN", "fit": 1}, "method": "One abrupt interface between two stoichiometric slabs in vacuum, at 0 K, with the film strained to the substrate. Indices are on the axes of each space group's standard setting. Each crystal was relaxed beforehand in r²SCAN+rVV10 in VASP. The learned potential PET-MAD ranked its faces and endings, and with D3 chose the arrangement, and but for magnetic metals and some other magnets set the film's thinning and inner displacements and each slab's far face, which DFT holds as they are. r²SCAN+rVV10 in our DFT code (PAW, 480 eV, dipole correction) relaxed up to 6 Å on each side of the interface, and the same atoms of each slab alone, for up to three pairs of endings. The values are those of the pair with the highest work of separation less the cost of its two cuts, which is the potential's less what the bare slabs gain in DFT. Band edges are those of the unstrained bulk crystals in HSE06, plus any spin–orbit shift from r²SCAN in VASP, lined up by the atoms' potentials in each slab's middle, and followed to the interface along any field there.", "check_against_measurements": {"summary": "The barriers were compared with published measurements on 249 pairs, whatever face was measured and with a pair's two barriers related by its measured gap, and were 0.45 eV off for electrons and 0.53 for holes (root mean square), with the largest misses on wide gaps. Their differences between two substrates under one metal beat predicting none, though for electrons only narrowly without the gaps of over 5 eV, but those between two metals on one substrate didn't: they were 0.44 eV off against 0.38, though 70% of those measured at 0.2 eV or more had the right sign. The works were compared with those of 62 pairs, mostly from liquid drops on ceramics or glass and then raised by 28% (the median by which the solid metals' calculated surface energies exceed their liquids' measured surface tensions), and were 0.76 J/m² too high on average, most of all on nitrides, SiC and diamond, and their differences were worse than predicting none (1.04 against 0.54 J/m²). The dipole is unchecked. Where two metals' barriers were calculated to differ by 0.65 eV or more, the measured difference was typically a third of that, so a ranking of metals is the calculation's, and may not hold in real contacts. The 25 electron barriers that were calculated at 0.6 eV or less, with 1.5 eV or more for holes, were 0.5 eV too low on average. About a fifth of the library was added after this comparison: most of its magnets, ordered alloys and semimetals, every crystal of over 24 atoms, and those with Pr, Nd or a noble gas. Eleven electron barriers with those metals, seven of them Cr's, were then 0.77 eV off, or 0.43 without Cr on BN, which was 2.2 eV too low. Three more were stopped unfinished.", "properties": {"electron barrier": {"bar": "missed, with an error in a change of substrate of 0.63 eV, against a bar of 0.40 and 1.31 for predicting no change", "least_change_taken_as_resolved": "0.65 eV"}, "hole barrier": {"bar": "missed, with an error in a change of substrate of 0.80 eV, against a bar of 0.40 and 1.71 for predicting no change", "least_change_taken_as_resolved": "0.8 eV"}}, "failed": {"a barrier's change between two metals on one substrate": "an error of 0.44 eV, against a bar of 0.40 and 0.38 for predicting no change", "work of separation": "an error in a change of 1.04 J/m², against a bar of 0.45 and 0.54 for predicting no change"}}, "known_limit": "Against measurements of liquid metals on crystals with a gap, this method's works of separation did worse than predicting no change. They are those of ideal, clean faces, and can be many times the measured ones, above all on diamond, SiC and nitrides.", "warnings": ["Nothing tests how far the two crystals would react in time, or whether this interface could be grown. Other faces, endings or oxygen contents can give very different values."], "substrate": {"formula": "CaHI", "space_group": "P4/nmm", "lattice_lengths_A": [4.012, 4.012, 8.758], "face": "(001)", "cells_in_the_ending": 1, "outer_planes_before_relaxing": "I, Ca at 1.6 Å, H₂ at 2.8 Å", "on_the_relaxed_bare_face": "each element's outermost atom lies at a depth of 0.0 Å for I, 1.6 Å for Ca and 2.8 Å for H", "hse06_gap_eV": 3.91, "r2scan_rvv10_gap_without_spin_orbit_coupling_eV": 3.6, "spin_orbit_coupling_included": true, "bare_ionisation_energy_eV": 6.61, "bare_electron_affinity_eV": 2.7}, "film": {"formula": "Hf3AlN", "space_group": "Cmcm", "lattice_lengths_A": [3.295, 11.325, 8.834], "face": "(001)", "cells_in_the_ending": 1, "outer_planes_before_relaxing": "Hf, N at 0.4 Å, Hf at 0.7 Å, HfAl at 2.6 Å", "on_the_relaxed_bare_face": "each element's outermost atom lies at a depth of 0.0 Å for Hf, 0.2 Å for N and 2.5 Å for Al", "note": "The lattice lengths are the unstrained crystal's, and the bare levels the strained film's.", "bare_work_function_eV": 3.72}, "fit": "7 cells of Hf₃AlN(001) on 8 of CaHI(001), with [010] along [1-10], in 128.7 Å² and 249 atoms; the film is strained by +0.2% and −1.6% in the plane and +0.9% along its normal", "values": {"electron_barrier_eV": 0.49, "hole_barrier_eV": 3.43, "work_of_separation_J_per_m2": 0.42, "shortest_distance_across_A": 3.05, "interface_dipole_eV": 0.53}, "standard_errors": {}, "definitions": {"electron_barrier_eV": "The substrate's conduction edge less the Fermi level.", "hole_barrier_eV": "The Fermi level less the substrate's valence edge.", "work_of_separation_J_per_m2": "The energy to part the interface into two relaxed slabs, with the film still strained.", "shortest_distance_across_A": "The shortest distance between an atom of the substrate and one of the film.", "interface_dipole_eV": "How far joining raises the film's levels against the substrate's, from where a common vacuum level puts them."}, "search": ["the learned potential PET-MAD, with D3's dispersion, relaxed 32 placings of 2 pairs of endings, and has a work of separation of 0.64 J/m² for this one", "CaHI ends, before relaxing and in one cell of its face, in I, Ca at 1.6 Å, H₂ at 2.8 Å", "Hf₃AlN ends, before relaxing and in one cell of its face, in Hf, N at 0.4 Å, Hf at 0.7 Å, HfAl at 2.6 Å"], "other_endings": ["in the same DFT with Hf₃AlN ending in HfAl, Hf at 1.8 Å, N at 2.2 Å, Hf at 2.6 Å, which ranks 0.05 J/m² behind: electron barrier 0.66 eV, hole barrier 3.25 eV, dipole +0.61 eV and work of separation 0.37 J/m², with a bare work function of 3.97 eV for Hf₃AlN and Hf–I nearest across (its joined cell's furthest atom, of I, moved 0.25 Å)"], "bonding": "shortest distance across 3.05 Å (Hf–I, the film's atom first); contacts within 1.17 times their covalent radii and 0.7 Å of both atoms' shortest: Hf–I 3.9 per nm² at 3.05–3.23 Å", "structure": {"cell_A": [[-8.023, 8.023, 0.0], [-4.012, -12.035, 0.0], [0.0, 0.0, 51.2]], "symbols": "I Ca H H Ca I I Ca H H Ca I I Ca H H Ca I I Ca H H Ca I I Ca H H Ca I I Ca H H Ca I I Ca H H Ca I I Ca H H Ca I I Ca H H Ca I I Ca H H Ca I I Ca H H Ca I I Ca H H Ca I I Ca H H Ca I I Ca H H Ca I I Ca H H Ca I I Ca H H Ca I I Ca H H Ca I I Ca H H Ca I I Ca H H Ca I I Ca H H Ca I I Ca H H Ca I I Ca H H Ca I I Ca H H Ca I I Ca H H Ca I Hf Al Hf N Hf Hf Al Hf N Hf Hf Al Hf N Hf Hf Al Hf N Hf Hf Al Hf N Hf Hf Al Hf N Hf Hf Al Hf N Hf Hf Al Hf N Hf Hf Al Hf N Hf Hf Al Hf N Hf Hf Al Hf N Hf Hf Al Hf N Hf Hf Al Hf N Hf Hf Al Hf N Hf Hf Al Hf N Hf Hf Al Hf N Hf Hf Al Hf N Hf Hf Al Hf N Hf Hf Al Hf N Hf Hf Al Hf N Hf Hf Al Hf N Hf", "substrate_atoms": 144, "positions_from_the_learned_potential_A": [[-6.01, -4.01, 6.81], [-8.02, -2.01, 8.4], [-8.02, -4.01, 9.62], [-6.02, -2.01, 9.62], [-6.02, -4.01, 10.83], [-8.02, -2.01, 12.4], [-6.02, -4.01, 15.59], [-8.02, -2.01, 17.16], [-8.02, -4.01, 18.37], [-6.02, -2.01, 18.37], [-6.02, -4.01, 19.59], [-8.02, -2.01, 21.16], [-6.02, -4.01, 24.34], [-8.03, -2.01, 25.83], [-8.03, -4.01, 27.13], [-6.04, -2.01, 27.11], [-6.01, -4.01, 28.25], [-8.04, -2.04, 29.9], [-6.01, -0.0, 6.81], [-8.02, 2.0, 8.4], [-8.02, -0.0, 9.62], [-6.02, 2.01, 9.62], [-6.02, -0.0, 10.83], [-8.02, 2.01, 12.4], [-6.02, -0.0, 15.59], [-8.02, 2.01, 17.16], [-8.02, 0.0, 18.37], [-6.02, 2.01, 18.37], [-6.02, -0.0, 19.59], [-8.02, 2.01, 21.16], [-6.02, -0.0, 24.34], [-8.03, 2.01, 25.85], [-8.03, -0.02, 27.12], [-6.02, 2.01, 27.12], [-6.02, 0.0, 28.22], [-8.03, 1.94, 29.96], [-6.01, 4.01, 6.81], [-8.02, 6.02, 8.4], [-8.02, 4.01, 9.62], [-6.02, 6.02, 9.62], [-6.02, 4.01, 10.83], [-8.02, 6.02, 12.4], [-6.02, 4.01, 15.59], [-8.02, 6.02, 17.16], [-8.02, 4.01, 18.37], [-6.02, 6.02, 18.37], [-6.02, 4.01, 19.59], [-8.02, 6.02, 21.16], [-6.02, 4.01, 24.34], [-8.02, 6.01, 25.83], [-8.02, 4.02, 27.16], [-6.03, 6.01, 27.16], [-6.01, 4.0, 28.27], [-7.98, 5.96, 30.05], [-10.03, -0.0, 6.81], [-4.01, -6.02, 8.4], [-4.01, -8.02, 9.62], [-2.01, -6.02, 9.62], [-10.03, 0.0, 10.83], [-4.01, -6.02, 12.4], [-10.03, 0.0, 15.59], [-4.01, -6.02, 17.16], [-4.01, -8.02, 18.37], [-2.01, -6.02, 18.37], [-10.03, 0.0, 19.59], [-4.01, -6.02, 21.16], [-10.03, 0.0, 24.34], [-4.01, -6.01, 25.83], [-4.01, -8.01, 27.12], [-2.01, -6.01, 27.13], [-10.03, -0.01, 28.25], [-3.99, -6.01, 29.9], [-2.0, -4.01, 6.81], [-4.01, -2.01, 8.4], [-4.01, -4.01, 9.62], [-2.01, -2.01, 9.62], [-2.01, -4.01, 10.83], [-4.01, -2.01, 12.4], [-2.01, -4.01, 15.59], [-4.01, -2.01, 17.16], [-4.01, -4.01, 18.37], [-2.01, -2.01, 18.37], [-2.01, -4.01, 19.59], [-4.01, -2.01, 21.16], [-2.01, -4.01, 24.34], [-4.01, -2.01, 25.86], [-4.0, -4.02, 27.12], [-1.97, -2.01, 27.14], [-2.0, -4.01, 28.27], [-4.0, -1.95, 29.89], [-2.0, -0.0, 6.81], [-4.01, 2.0, 8.4], [-4.01, -0.0, 9.62], [-2.01, 2.01, 9.62], [-2.01, 0.0, 10.83], [-4.01, 2.01, 12.4], [-2.01, 0.0, 15.59], [-4.01, 2.01, 17.16], [-4.01, 0.0, 18.37], [-2.01, 2.01, 18.37], [-2.01, 0.0, 19.59], [-4.01, 2.01, 21.16], [-2.01, 0.0, 24.34], [-4.02, 2.01, 25.82], [-4.01, 0.02, 27.09], [-2.03, 2.01, 27.09], [-2.01, 0.0, 28.23], [-4.02, 2.01, 29.84], [-6.01, -8.02, 6.81], [-8.02, -6.02, 8.4], [-8.02, -8.02, 9.62], [-6.02, -6.02, 9.62], [-6.02, -8.02, 10.83], [-8.02, -6.02, 12.4], [-6.02, -8.02, 15.59], [-8.02, -6.02, 17.16], [-4.01, 4.01, 18.37], [-6.02, -6.02, 18.37], [-6.02, -8.02, 19.59], [-8.02, -6.02, 21.16], [-6.02, -8.02, 24.34], [-8.03, -6.01, 25.85], [-4.02, 4.01, 27.12], [-6.0, -6.01, 27.12], [-6.02, -8.02, 28.22], [-7.96, -6.01, 29.96], [-10.03, -4.01, 6.81], [-4.01, -10.03, 8.4], [-12.03, -4.01, 9.62], [-10.03, -2.01, 9.62], [-10.03, -4.01, 10.83], [-4.01, -10.03, 12.4], [-10.03, -4.01, 15.59], [-4.01, -10.03, 17.16], [0.0, 0.0, 18.37], [-10.03, -2.01, 18.37], [-10.03, -4.01, 19.59], [-4.01, -10.03, 21.16], [-10.03, -4.01, 24.34], [-4.01, -10.03, 25.86], [-8.02, 7.99, 27.14], [-10.03, -2.02, 27.12], [-10.03, -4.02, 28.27], [-4.07, -10.04, 29.89], [-7.57, -8.19, 44.15], [-4.73, -8.74, 44.39], [-4.93, -10.83, 42.4], [-1.03, -0.99, 42.01], [-5.72, -7.75, 41.68], [-11.09, -2.38, 39.82], [-5.87, -9.9, 39.81], [-5.73, -7.74, 37.95], [-1.04, -0.98, 37.6], [-4.94, -10.83, 37.26], [-7.59, -8.17, 35.39], [-4.77, -8.71, 35.36], [-4.9, -10.86, 33.48], [-1.0, -1.01, 33.12], [-5.71, -7.77, 32.88], [-10.44, -3.04, 44.15], [-7.6, -3.59, 44.39], [-7.8, -5.67, 42.4], [-7.9, -7.86, 42.01], [-8.59, -2.6, 41.68], [-5.93, -5.24, 39.82], [-8.73, -4.74, 39.81], [-8.6, -2.59, 37.95], [-7.91, -7.85, 37.6], [-7.8, -5.67, 37.26], [-10.46, -3.02, 35.39], [-7.65, -3.55, 35.36], [-7.78, -5.7, 33.45], [-7.86, -7.9, 33.1], [-8.57, -2.62, 32.85], [-5.28, -5.9, 44.15], [-2.44, -6.45, 44.39], [-10.67, -0.51, 42.4], [-10.77, -2.71, 42.01], [-3.43, -5.46, 41.68], [-8.8, -0.09, 39.82], [-3.58, -7.6, 39.81], [-3.44, -5.45, 37.95], [-10.78, -2.7, 37.6], [-10.67, -0.51, 37.25], [-5.29, -5.89, 35.39], [-2.46, -6.4, 35.36], [-10.62, -0.55, 33.54], [-10.72, -2.75, 33.09], [-3.41, -5.47, 32.85], [-8.14, -0.74, 44.15], [-5.3, -1.29, 44.39], [-5.51, -3.38, 42.4], [-5.61, -5.57, 42.01], [-6.29, -0.3, 41.68], [-3.64, -2.95, 39.82], [-6.44, -2.45, 39.81], [-6.3, -0.29, 37.95], [-5.62, -5.56, 37.6], [-5.51, -3.38, 37.25], [-8.15, -0.73, 35.39], [-5.33, -1.25, 35.36], [-5.47, -3.43, 33.53], [-5.58, -5.61, 33.11], [-6.28, -0.32, 32.88], [-2.99, -3.61, 44.15], [-8.17, 3.86, 44.39], [-8.37, 1.78, 42.4], [-8.48, -0.41, 42.01], [-1.14, -3.17, 41.68], [-6.51, 2.21, 39.82], [-9.31, 2.71, 39.81], [-1.15, -3.16, 37.95], [-8.49, -0.4, 37.6], [-8.37, 1.78, 37.26], [-3.01, -3.58, 35.39], [-8.22, 3.9, 35.35], [-8.35, 1.76, 33.45], [-8.43, -0.45, 33.11], [-1.12, -3.18, 32.84], [-5.85, 1.55, 44.15], [-3.01, 1.0, 44.39], [-3.22, -1.09, 42.4], [-3.32, -3.28, 42.01], [-4.0, 1.99, 41.68], [-1.35, -0.66, 39.82], [-4.15, -0.15, 39.81], [-4.01, 2.0, 37.95], [-3.33, -3.27, 37.6], [-3.22, -1.08, 37.26], [-5.87, 1.56, 35.39], [-3.05, 1.04, 35.36], [-3.18, -1.12, 33.49], [-3.27, -3.32, 33.09], [-3.99, 1.98, 32.85], [-0.69, -1.32, 44.15], [-9.89, -5.88, 44.39], [-6.08, 4.07, 42.4], [-6.18, 1.88, 42.01], [-10.88, -4.89, 41.68], [-8.23, -7.54, 39.82], [-7.02, 5.0, 39.81], [-10.89, -4.88, 37.95], [-6.19, 1.89, 37.6], [-6.08, 4.07, 37.24], [-0.71, -1.3, 35.39], [-9.92, -5.82, 35.35], [-6.04, 4.03, 33.55], [-6.14, 1.84, 33.1], [-10.87, -4.9, 32.84]], "relaxed_positions_A": [[-6.01, -4.01, 6.81], [-8.02, -2.01, 8.4], [-8.02, -4.01, 9.62], [-6.02, -2.01, 9.62], [-6.02, -4.01, 10.83], [-8.02, -2.01, 12.4], [-6.02, -4.01, 15.59], [-8.02, -2.01, 17.16], [-8.02, -4.01, 18.37], [-6.02, -2.01, 18.37], [-6.02, -4.01, 19.59], [-8.02, -2.01, 21.16], [-6.02, -4.01, 24.34], [-8.03, -2.03, 25.88], [-8.02, -4.01, 27.14], [-6.03, -2.03, 27.11], [-5.99, -4.03, 28.29], [-7.97, -2.01, 29.91], [-6.01, -0.0, 6.81], [-8.02, 2.0, 8.4], [-8.02, -0.0, 9.62], [-6.02, 2.01, 9.62], [-6.02, 0.0, 10.83], [-8.02, 2.01, 12.4], [-6.02, 0.0, 15.59], [-8.02, 2.01, 17.16], [-8.02, 0.0, 18.37], [-6.02, 2.01, 18.37], [-6.02, 0.0, 19.59], [-8.02, 2.01, 21.16], [-6.02, 0.0, 24.34], [-8.02, 2.0, 25.92], [-8.02, -0.04, 27.09], [-5.99, 2.01, 27.09], [-5.99, -0.01, 28.24], [-7.96, 1.91, 29.86], [-6.01, 4.01, 6.81], [-8.02, 6.02, 8.4], [-8.02, 4.01, 9.62], [-6.02, 6.02, 9.62], [-6.02, 4.01, 10.83], [-8.02, 6.02, 12.4], [-6.02, 4.01, 15.59], [-8.02, 6.02, 17.16], [-8.02, 4.01, 18.37], [-6.02, 6.02, 18.37], [-6.02, 4.01, 19.59], [-8.02, 6.02, 21.16], [-6.02, 4.01, 24.34], [-8.01, 6.0, 25.9], [-8.01, 4.02, 27.16], [-6.02, 6.01, 27.16], [-5.99, 3.99, 28.31], [-7.97, 5.96, 30.05], [-10.03, -0.0, 6.81], [-4.01, -6.02, 8.4], [-4.01, -8.02, 9.62], [-2.01, -6.02, 9.62], [-10.03, 0.0, 10.83], [-4.01, -6.02, 12.4], [-10.03, 0.0, 15.59], [-4.01, -6.02, 17.16], [-4.01, -8.02, 18.37], [-2.01, -6.02, 18.37], [-10.03, 0.0, 19.59], [-4.01, -6.02, 21.16], [-10.03, 0.0, 24.34], [-3.99, -6.01, 25.88], [-3.99, -8.01, 27.11], [-2.0, -6.02, 27.14], [-10.01, -0.02, 28.29], [-4.01, -6.07, 29.9], [-2.0, -4.01, 6.81], [-4.01, -2.01, 8.4], [-4.01, -4.01, 9.62], [-2.01, -2.01, 9.62], [-2.01, -4.01, 10.83], [-4.01, -2.01, 12.4], [-2.01, -4.01, 15.59], [-4.01, -2.01, 17.16], [-4.01, -4.01, 18.37], [-2.01, -2.01, 18.37], [-2.01, -4.01, 19.59], [-4.01, -2.01, 21.16], [-2.01, -4.01, 24.34], [-3.99, -2.03, 25.93], [-3.98, -4.05, 27.13], [-1.95, -2.04, 27.14], [-1.99, -4.04, 28.4], [-3.99, -1.99, 29.81], [-2.0, -0.0, 6.81], [-4.01, 2.0, 8.4], [-4.01, -0.0, 9.62], [-2.01, 2.01, 9.62], [-2.01, 0.0, 10.83], [-4.01, 2.01, 12.4], [-2.01, 0.0, 15.59], [-4.01, 2.01, 17.16], [-4.01, 0.0, 18.37], [-2.01, 2.01, 18.37], [-2.01, 0.0, 19.59], [-4.01, 2.01, 21.16], [-2.01, 0.0, 24.34], [-4.01, 2.0, 25.85], [-3.99, 0.01, 27.09], [-2.02, 1.98, 27.09], [-1.99, -0.02, 28.28], [-4.01, 2.0, 29.82], [-6.01, -8.02, 6.81], [-8.02, -6.02, 8.4], [-8.02, -8.02, 9.62], [-6.02, -6.02, 9.62], [-6.02, -8.02, 10.83], [-8.02, -6.02, 12.4], [-6.02, -8.02, 15.59], [-8.02, -6.02, 17.16], [-4.01, 4.01, 18.37], [-6.02, -6.02, 18.37], [-6.02, -8.02, 19.59], [-8.02, -6.02, 21.16], [-6.02, -8.02, 24.34], [-8.02, -6.02, 25.92], [-4.01, 3.99, 27.09], [-5.98, -6.02, 27.09], [-6.01, -8.05, 28.24], [-7.93, -6.08, 29.86], [-10.03, -4.01, 6.81], [-4.01, -10.03, 8.4], [-12.03, -4.01, 9.62], [-10.03, -2.01, 9.62], [-10.03, -4.01, 10.83], [-4.01, -10.03, 12.4], [-10.03, -4.01, 15.59], [-4.01, -10.03, 17.16], [0.0, 0.0, 18.37], [-10.03, -2.01, 18.37], [-10.03, -4.01, 19.59], [-4.01, -10.03, 21.16], [-10.03, -4.01, 24.34], [-3.99, -10.06, 25.93], [-7.99, 7.97, 27.14], [-9.99, -2.03, 27.13], [-10.0, -4.03, 28.41], [-4.03, -10.05, 29.81], [-7.63, -8.14, 44.18], [-4.79, -8.69, 44.42], [-4.99, -10.77, 42.43], [-1.08, -0.93, 42.04], [-5.78, -7.7, 41.72], [-11.15, -2.33, 39.85], [-5.93, -9.84, 39.84], [-5.79, -7.69, 37.98], [-1.09, -0.92, 37.63], [-4.99, -10.77, 37.27], [-7.62, -8.15, 35.42], [-4.82, -8.64, 35.4], [-4.94, -10.82, 33.57], [-1.04, -0.96, 33.12], [-5.75, -7.72, 32.89], [-10.49, -2.98, 44.18], [-7.65, -3.53, 44.42], [-7.86, -5.62, 42.43], [-7.96, -7.81, 42.04], [-8.64, -2.54, 41.72], [-5.99, -5.19, 39.85], [-8.79, -4.68, 39.84], [-8.65, -2.53, 37.98], [-7.97, -7.8, 37.63], [-7.86, -5.62, 37.27], [-10.48, -3.0, 35.43], [-7.68, -3.49, 35.38], [-7.81, -5.66, 33.52], [-7.9, -7.86, 33.11], [-8.63, -2.59, 32.85], [-5.34, -5.85, 44.18], [-2.49, -6.4, 44.42], [-10.72, -0.46, 42.43], [-10.82, -2.65, 42.04], [-3.49, -5.41, 41.72], [-8.85, -0.03, 39.85], [-3.63, -7.55, 39.84], [-3.49, -5.4, 37.98], [-10.83, -2.64, 37.63], [-10.72, -0.46, 37.27], [-5.33, -5.85, 35.41], [-2.53, -6.36, 35.39], [-10.66, -0.53, 33.59], [-10.77, -2.7, 33.13], [-3.43, -5.41, 32.85], [-8.2, -0.69, 44.18], [-5.36, -1.24, 44.42], [-5.56, -3.32, 42.43], [-5.67, -5.52, 42.04], [-6.35, -0.25, 41.72], [-3.7, -2.9, 39.85], [-6.5, -2.39, 39.84], [-6.36, -0.24, 37.98], [-5.68, -5.51, 37.63], [-5.56, -3.32, 37.27], [-8.19, -0.7, 35.41], [-5.4, -1.2, 35.4], [-5.5, -3.39, 33.59], [-5.62, -5.56, 33.11], [-6.32, -0.27, 32.89], [-3.04, -3.56, 44.18], [-8.22, 3.92, 44.42], [-8.43, 1.83, 42.43], [-8.53, -0.36, 42.04], [-1.19, -3.11, 41.72], [-6.56, 2.26, 39.85], [-9.36, 2.77, 39.84], [-1.2, -3.1, 37.98], [-8.54, -0.35, 37.63], [-8.43, 1.84, 37.26], [-3.03, -3.57, 35.43], [-8.25, 3.96, 35.38], [-8.39, 1.79, 33.52], [-8.48, -0.41, 33.11], [-1.18, -3.14, 32.84], [-5.91, 1.6, 44.18], [-3.07, 1.05, 44.42], [-3.27, -1.03, 42.43], [-3.37, -3.22, 42.04], [-4.06, 2.04, 41.72], [-1.4, -0.61, 39.85], [-4.21, -0.1, 39.84], [-4.07, 2.05, 37.98], [-3.38, -3.22, 37.63], [-3.27, -1.03, 37.27], [-5.9, 1.6, 35.42], [-3.1, 1.09, 35.4], [-3.22, -1.09, 33.57], [-3.32, -3.27, 33.13], [-4.02, 2.01, 32.87], [-0.75, -1.26, 44.18], [-9.94, -5.82, 44.42], [-6.14, 4.13, 42.43], [-6.24, 1.93, 42.04], [-10.94, -4.83, 41.72], [-8.28, -7.48, 39.85], [-7.07, 5.06, 39.84], [-10.94, -4.82, 37.98], [-6.25, 1.94, 37.63], [-6.14, 4.13, 37.26], [-0.74, -1.27, 35.41], [-9.98, -5.79, 35.38], [-6.06, 4.05, 33.59], [-6.19, 1.88, 33.11], [-10.9, -4.84, 32.84]], "largest_force_eV_per_A": 0.036}, "run_times": ["structure search with the learned potential PET-MAD and D3 (249 atoms): 265 s on 16 vCPUs (AMD EPYC).", "r²SCAN+rVV10 potentials and edges of a bulk crystal in our DFT code (6 atoms): 4 s on 16 vCPUs (AMD EPYC).", "HSE06 band edges of a bulk crystal in our DFT code (6 atoms): 10 s on 16 vCPUs (AMD EPYC).", "r²SCAN+rVV10 relaxation of a slab in our DFT code, 5 runs (105 to 249 atoms): 149 to 2,374 s each on 16 vCPUs (AMD EPYC).", "r²SCAN+rVV10 single point of a slab in our DFT code, 2 runs (249 atoms): 897 to 1,115 s each on 60 vCPUs (Intel Xeon).", "r²SCAN+rVV10 single point of a slab in our DFT code, 3 runs (105 to 144 atoms): 365 to 370 s each on 16 vCPUs (AMD EPYC)."]}